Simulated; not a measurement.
{"reaction": "Mo(C6H6)(CO)2 + HI → MoH(C6H6)I(CO)2", "what": "Oxidative addition in the gas: the metal inserts into the I–H bond of HI.", "abbreviations": {"C6H6": "benzene, C6H6"}, "about": "One reaction of two uncharged molecules in the gas. The first is a precursor for atomic layer or chemical vapour deposition, a fragment of one or the product of its earlier exchanges, and the other a co-reactant, etchant, by-product or radical that it may meet. Such reactions run where doses overlap, and are only analogues of those on a surface. The reaction was listed by rule, so the same pair may react faster in another way, and its molecules may never have been made. Each is taken as a monomer, though some, such as BH3 and many of Al's, dimerise. Formulas show which atoms are joined, and no multiple bonds.", "method": {"program": "PySCF 2.15.1, in Gaussian basis sets with density fitting. Elements beyond Kr have scalar-relativistic core potentials, and lighter ones no relativity.", "search": "The learned potential OrbMol-v2 searched each molecule's shapes, conformers and spins. It sought the path from random guesses with the bonds half made, and by drawing the free molecules together, and followed each saddle down on both sides. Isomers of one complex are taken to interconvert freely.", "structures": "The lowest few forms of each molecule and the lowest path's saddles were relaxed in ωB97X-D3(BJ), in def2-TZVP with def2-SVP on C and H. So were that path's intermediates, and the reactants' complex and the deepest one where the potential binds them by over 34 kJ/mol, in one whole spin. That functional also gave the harmonic vibrations (by finite differences), the dipoles, the Mayer bond orders and the Hirshfeld charges, whose free atoms are spherical, spin-restricted Hartree–Fock ones.", "energies": "Single points on those structures in def2-TZVPD, with no counterpoise correction. ωB97M-V is the main method, and each molecule has the spin that is lowest in it. Open shells are unrestricted, and so is a singlet saddle, pair's complex or molecule with a partly filled d shell, where ωB97X-D3(BJ) finds that lower. Those states were tested for stability only in that functional, from which the others start. The d⁰ molecules of Cr, Ru and Os were tested too, unless a doubt says otherwise, but are taken as open shells only where all four functionals prefer that by 8 kJ/mol or more, since exact exchange favours it. Other singlet molecules are restricted and untested. r²SCAN has no exact exchange, and usually puts barriers too low. Spin–orbit coupling is left out, but for the levels of free O, OH and halogen atoms, which are from separate first-order PBE0 runs in our DFT code.", "thermal_terms": "Ideal gases at 1 bar, of rigid rotors with unscaled harmonic vibrations, each in one conformer. The entropy of modes under about 100 cm⁻¹ is damped by Grimme's formula. All the methods share these terms.", "rates": "Transition-state theory from the free reactants over each saddle, with Eckart's tunnelling. That is in series with their meeting, as hard spheres 5 Å across, and with the products' parting, by detailed balance with such a meeting (or for a single product, with its falling apart at kT/h). They're forward rates, in the limit of high pressure, with any complex in a steady state. An error of 10 kJ/mol changes one eightfold at 300 °C. The shared entropies' error can be tenfold too, and isn't in the spread."}, "known_errors": ["Against measurements on small molecules, ωB97M-V missed three of our five marks. Its reaction enthalpies are off by 7 kJ/mol on average (8%) in 27 cases with no transition metal, which passed, and by 20 (24%) in 14 with one, which missed. Its 16 rates of abstraction are off threefold on average, which passed. Its 12 other rates are off twentyfold, and their changes between like cases by 106%, which missed. The worst are its only two of transition metals: Ti(NMe2)4 with NH3 is ten million times too slow, for no known reason, and Fe(CO)4 with H2, which changes spin, 20,000 times too fast. Its 20 activation energies are off by 7 kJ/mol (42%), which missed. In that order CCSD(T), which lacks that Ti case, is off by 6%, 16%, elevenfold, eightfold and 21%. Four more cases have no calculated rate. Nearly all the rates are of silanes and germanes, and none is of Mo, W, Ru, Rh or Ir, nor of an exchange between centres, a silylation, an addition to an oxo or a transfer of O.", "In 47 random cases with a rate, most of them small, a separate search from other random starts gave one over ten times higher in 1 (2%), by 300,000 times, and over ten times lower in 2.", "DFT refines only the potential's lowest saddle for a stage, unless that fails. "], "molecules": {"Mo(C6H6)(CO)2": {"spin": "singlet", "charges_e": ["Mo +0.32"], "dipole_D": 3.94, "symmetry_number": 1}, "HI": {"spin": "singlet", "reacting_bonds": ["I–H 1.61 Å, order 0.99"], "charges_e": ["I -0.06"], "dipole_D": 0.51, "symmetry_number": 1}, "MoH(C6H6)I(CO)2": {"spin": "singlet", "reacting_bonds": ["Mo–I 2.77 Å, order 0.97", "Mo–H 1.69 Å, order 0.79"], "charges_e": ["Mo +0.27"], "dipole_D": 7.25, "symmetry_number": 1}}, "the_parted_bond_in_the_product": "I–H 4.15 Å, order 0.00", "reaction_enthalpy_at_298_K_kJ_mol": {"ωB97M-V": -195.0, "PW6B95-D3(BJ)": -184.3, "PBE0-D3(BJ)": -188.1, "r²SCAN-D4": -185.0, "range": "10.7 kJ/mol, 6% of their mean size", "signs": "agree"}, "of_which_zero_point_kJ_mol": 11.3, "reaction_entropy_at_298_K_J_mol_K": -146.8, "ωB97M-V_reaction_free_energy_at_1_bar_kJ_mol": {"100 °C": -139.9, "200 °C": -124.7, "300 °C": -109.5, "400 °C": -94.4}, "paths": [{"whole_spin": "singlet", "tries": 80, "path": "The lowest found. A lower one may exist.", "stages": [{"no_barrier": "On the potential the free reactants can fall together into the product with no barrier. ωB97X-D3(BJ) single points at 20 places on that approach, from +3 to -178 kJ/mol over those molecules in their lowest spins, show none over 4 kJ/mol, though one between two of them wouldn't show, and that functional and basis tend to bind more than ωB97M-V does."}], "lowest_complexes_found": [{"what": "the reactants' complex", "enthalpy_over_the_free_reactants_at_298_K_kJ_mol": {"ωB97M-V": -79.3, "PW6B95-D3(BJ)": -82.8, "PBE0-D3(BJ)": -88.5, "r²SCAN-D4": -83.8, "range": "9.2 kJ/mol, 11% of their mean size", "signs": "agree"}, "entropy_at_298_K_J_mol_K": -132.5, "parting": ["I–H 1.62 Å, order 0.94"], "forming": ["Mo–I 2.74 Å, order 0.59", "Mo–H 3.55 Å, order 0.00"], "charge_on_the_first_reactants_atoms_e": -0.16}]}], "rates": {"no_saddle": "The methods enter only by the reaction's free energy, so their agreement says nothing of the rate's error.", "°C": [100, 200, 300, 400], "log10_rate_constant_cm3_per_molecule_and_s": {"hard spheres": [-9.6, -9.6, -9.5, -9.5]}, "ωB97M-V_log10_chance_per_collision": [0.0, 0.0, 0.0, 0.0], "ωB97M-V_limited_at_300_°C_by": "the reactants' meeting, so this is only a ceiling, and the need to line up can make the real rate far lower"}, "doubts": ["A single product has to lose its energy in collisions, so at a reactor's low pressure the rate can be far lower, or the product may fall apart in another way.", "Some of these results are doubtful; see the notes after them."], "notes_on_the_results": {"doubts": ["The product's values are for its lowest isomer, whose new ligands are 135° apart. The path may end in a higher isomer that has them side by side, and no way between the two was sought."]}, "run_times": ["search over shapes, conformers and spins, with the learned potential OrbMol-v2, 3 runs (2 to 19 atoms): 7 to 126 s each on 4 vCPUs (AMD EPYC, Intel Xeon).", "ωB97X-D3(BJ) relaxations and vibrations, and single points in four functionals, in PySCF (17 atoms): 4,476 s on 8 vCPUs (AMD EPYC).", "ωB97X-D3(BJ) relaxations and vibrations, and single points in four functionals, in PySCF (2 atoms): 11 s on 4 vCPUs (AMD EPYC).", "ωB97X-D3(BJ) relaxations and vibrations, and single points in four functionals, in PySCF (19 atoms): 3,747 s on 16 vCPUs (AMD EPYC).", "search for a reaction's path, with the learned potential OrbMol-v2 (19 atoms): 634 s on 16 vCPUs (AMD EPYC).", "ωB97X-D3(BJ) single points along a path, in PySCF (19 atoms): 687 s on 16 vCPUs (AMD EPYC).", "ωB97X-D3(BJ) relaxation of a complex, its vibrations, and single points in four functionals, in PySCF (19 atoms): 3,358 s on 16 vCPUs (Intel Xeon)."]}